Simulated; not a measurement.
{"series": "Pairs of Sr on a site of Hf with a defect on a site of O in polar orthorhombic HfO2, at the charge +1", "what_changes": "the partner", "about": "These values are gathered from the members' own records, and the series may have further members that aren't given here. A pair of members is compared in the methods that have both. The methods disagree on it if two put it in opposite orders, each by more than any stated margin, and it's otherwise too close to tell if one is within that margin. Signs are counted likewise. A percentage is null where the mean size is within the margin. Agreement between methods doesn't show that they're right.", "quantities": [{"quantity": "the relaxation volume with the Fermi level tied to the conduction band's edge, in Å³", "methods_and_checks": ["Plane-wave PAW DFT, from supercells' stresses, with each method on its own lattice. Against measurements, and as a share of their mean size, HSE06 missed the volumes of 12 dopants in Si, Ge, GaAs and diamond by 20% on average, the pressure shifts of 16 levels in Si, Ge, GaAs and InP by 19%, and the traceless dipoles of 6 defects in Si and diamond by 26%, with every clear sign right. Most of those levels' shifts are largely the band's own. No other host was checked, and so no oxide or nitride."], "members": [{"member": "C on a site of O", "HSE06": 17.2, "DD-r²SCAN": 17.1, "r²SCAN": 17.5}, {"member": "N on a site of O", "HSE06": 19.7, "DD-r²SCAN": 19.7, "r²SCAN": 20.2}], "agreement": {"margin": 0.7, "all methods": {"on_each_member's_sign": {"agree": 2, "disagree": 0}, "on_each_pair's_order": {"agree": 1, "disagree": 0}}, "DD-r²SCAN against HSE06": {"on_each_member's_sign": {"agree": 2, "disagree": 0}, "on_each_pair's_order": {"agree": 1, "disagree": 0}, "mean_difference": -0.05, "mean_absolute_difference_as_percent_of_the_mean_size": 0.3, "mean_absolute_difference_in_changes_between_members_as_percent_of_their_mean_size": 4.0}, "r²SCAN against HSE06": {"on_each_member's_sign": {"agree": 2, "disagree": 0}, "on_each_pair's_order": {"agree": 1, "disagree": 0}, "mean_difference": 0.4, "mean_absolute_difference_as_percent_of_the_mean_size": 2.2, "mean_absolute_difference_in_changes_between_members_as_percent_of_their_mean_size": 8.0}}}]}